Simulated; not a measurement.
{"property": "nucleation of a metal on a surface: a small cluster, flat against heaped", "metal": "Mg", "atoms": 6, "substrate": "Ir(111)", "series": ["Mg clusters on Ir(111), by the number of atoms", "Clusters of 6 atoms on Ir(111), by the metal", "Clusters of 6 Mg atoms, by the substrate"], "slab": "The slab was cut from the bulk crystal, and its lowest 32 atoms are held. Its cell has 64 atoms.", "method": "Plane-wave PAW DFT, with a dipole correction, a 3×3 k-mesh and 0.15 eV of Gaussian smearing, from which the energies are extrapolated to none. r²SCAN+rVV10 (cutoff 570 eV) chose the structures. RPBE (420 eV) and PBEsol (420 eV) relaxed those again wherever they give a value, with no wider search. Each of these has its own lattice constant. In the DFT code each final energy had a search for lower electronic states with collinear spins, which doesn't try every magnetic order. There is no spin–orbit, zero-point or thermal term, and no vibrations were calculated. The free atom is in each method's lowest state, which needn't be the real atom's.", "search": "The learned potentials PET-MAD-S v1.6.0 and PET-OMat-S v1.0.0 (with D3) relaxed 200 random, grown and altered starts, and any that split or came within 4.3 Å of its periodic image was dropped. r²SCAN+rVV10 at 450 eV on a 2×2 k-mesh shifted off Γ began to relax 14 of their low structures, and went on with 6, of which 3 had the full settings. A potential also chose some of the relaxations' steps, but every structure here ends on DFT's own forces (at most 0.06 eV/Å, or 0.08 in the other relaxed methods).", "definitions": "A cluster is heaped if an atom sits on top of others, or stands over 1.2 Å above one and clearly further from the slab, so an upright one counts. Any other is called flat, and can be tilted, puckered or even three-dimensional. Either may be a saddle. One under which a bond of the slab has parted counts apart, as reacted. Reactions, alloying and defects weren't searched for. But for their difference, the energies are of the lower of flat and heaped, and a positive binding is a gain.", "known_errors": "This method missed our own marks against measurements. In r²SCAN+rVV10, dimers' binding on metals had a median error of 47% (0.09 eV; always guessing the measured median gives 34%), too strong in 6 of 14, with the right sign in 10 of 11 changes over 0.1 eV. Lone atoms' binding, nearly all on metals, had a median error of 26% (0.53 eV; always guessing the measured median gives 15%), too strong in 21 of 26, with the right sign in 48 of 62 changes over 0.1 eV. Whether the flat cluster of six is the lower gave the observed wetting in 50 of 59 pairs, and wrongly said 'wets' in 9 and 'does not wet' in 0, while guessing that metals alone are wetted gets 50. No nitride, silica or passivated face was among these. A search of twice the effort from another seed, on 25 random pairs of this sort, ended over 0.1 eV lower for 8 of 129 structures and as much higher for 1 (by at most 1.2 eV, or 11% of that one's binding against free atoms). It found 6 forms that the first hadn't, and missed 3. With a denser mesh (and a metal one layer thicker) or a wider sheet, the binding per atom of 12 clusters of four against free atoms moved by at most 0.09 eV (2%). Heaped less flat moved by at most 0.11 eV (10% of its mean size), but for one case whose new search missed the lowest heap, by 2.0 eV.", "energies_eV": {"heaped less flat, for the whole cluster (positive if flat is lower)": {"r²SCAN+rVV10": 1.37, "RPBE": 1.05, "PBEsol": 1.26}, "binding per atom, against lone adatoms": {"r²SCAN+rVV10": -0.15, "RPBE": -0.09, "PBEsol": -0.16}, "binding of the last atom, against a lone adatom": {"r²SCAN+rVV10": -0.22, "RPBE": -0.13, "PBEsol": -0.23}, "energy per atom over the bulk metal": {"r²SCAN+rVV10": -1.02, "RPBE": -0.76, "PBEsol": -0.94}, "binding per atom, against free atoms": {"r²SCAN+rVV10": 2.84, "RPBE": 2.1, "PBEsol": 2.65}, "binding against two clusters, of 4 and 2 atoms": {"r²SCAN+rVV10": -0.2, "RPBE": -0.08, "PBEsol": -0.2}, "binding against two clusters, of 3 and 3 atoms": {"r²SCAN+rVV10": -0.43, "RPBE": -0.31, "PBEsol": -0.39}}, "agreement_on_the_sign": {"heaped less flat, for the whole cluster (positive if flat is lower)": "all 3 methods agree", "binding per atom, against lone adatoms": "all 3 methods agree"}, "structures_in_r²SCAN+rVV10": {"surface_cell_ang": [[10.84, 0.0], [5.42, 9.39]], "flat": {"shape": "planar", "raised_atoms": 0, "distances_between_neighbours_ang": [3.0, 3.0, 3.0, 3.0, 3.0, 3.0, 3.12, 3.12, 3.12], "each_atom's_nearest_in_the_slab_ang": ["Ir 2.53, Ir 2.74, Ir 2.74", "Ir 2.65, Ir 2.65, Ir 2.83", "Ir 2.65, Ir 2.65, Ir 2.83", "Ir 2.53, Ir 2.74, Ir 2.74", "Ir 2.53, Ir 2.74, Ir 2.74", "Ir 2.65, Ir 2.65, Ir 2.83"], "heights_over_the_clean_slab's_highest_atom_but_H_ang": [2.16, 2.26, 2.26, 2.16, 2.16, 2.26], "largest_move_of_a_slab_atom_but_H_ang": 0.09, "bader_charge_e": 7.09, "atoms'_Hirshfeld_moments_muB": [0.0, 0.0, 0.0, 0.0, 0.0, 0.0], "moment_of_the_cell_muB": 0.0, "work_function_eV": 3.66, "binding_within_the_cluster_lifted_off_and_frozen_eV": 2.0, "binding_of_that_frozen_cluster_to_the_slab_eV": 15.05, "distance_to_its_periodic_image_ang": 4.8, "atoms_from_its_middle_ang": ["Mg -3.00 1.73 -0.05", "Mg 0.00 1.80 0.05", "Mg 1.56 -0.90 0.05", "Mg 0.00 -3.46 -0.05", "Mg 3.00 1.73 -0.05", "Mg -1.56 -0.90 0.05"], "nearest_slab_atoms_ang": ["Ir -4.11 2.37 -2.23", "Ir 0.00 -4.75 -2.23", "Ir 4.11 2.37 -2.23", "Ir 1.39 -2.37 -2.15", "Ir -2.75 -0.01 -2.15", "Ir 1.36 2.39 -2.15", "Ir -1.36 2.39 -2.15", "Ir 2.75 -0.01 -2.15", "Ir -1.38 -2.37 -2.15", "Ir 0.00 0.00 -2.13"]}, "heaped": {"shape": "three-dimensional", "raised_atoms": 1, "distances_between_neighbours_ang": [2.95, 2.96, 3.02, 3.03, 3.12, 3.15, 3.15, 3.18, 3.18, 3.5], "each_atom's_nearest_in_the_slab_ang": ["Ir 2.60, Ir 2.74, Ir 2.74", "Ir 2.59, Ir 2.67, Ir 2.87", "Ir 2.59, Ir 2.67, Ir 2.87", "Ir 2.60, Ir 2.74, Ir 2.74", "Ir 4.30", "Ir 2.62, Ir 2.62, Ir 2.71"], "heights_over_the_clean_slab's_highest_atom_but_H_ang": [2.21, 2.22, 2.22, 2.22, 4.13, 2.15], "largest_move_of_a_slab_atom_but_H_ang": 0.11, "bader_charge_e": 5.49, "atoms'_Hirshfeld_moments_muB": [0.0, 0.0, 0.0, 0.0, 0.0, 0.0], "moment_of_the_cell_muB": 0.0, "work_function_eV": 3.47, "binding_within_the_cluster_lifted_off_and_frozen_eV": 2.45, "binding_of_that_frozen_cluster_to_the_slab_eV": 13.22, "distance_to_its_periodic_image_ang": 5.3, "atoms_from_its_middle_ang": ["Mg 1.56 -2.32 -0.31", "Mg 1.75 0.86 -0.31", "Mg -1.75 0.86 -0.31", "Mg -1.56 -2.32 -0.31", "Mg 0.00 -0.56 1.60", "Mg 0.00 3.48 -0.37"], "nearest_slab_atoms_ang": ["Ir -2.76 1.75 -2.52", "Ir 2.76 1.75 -2.52", "Ir -2.74 -3.00 -2.52", "Ir 2.75 -3.00 -2.52", "Ir 1.40 4.09 -2.50", "Ir -1.40 4.09 -2.50", "Ir -1.37 -0.65 -2.47", "Ir 1.37 -0.65 -2.47", "Ir 0.00 1.70 -2.42", "Ir 0.00 -3.00 -2.46"]}}, "lone_adatom": {"binding_against_the_free_atom_eV": {"r²SCAN+rVV10": 2.99, "RPBE": 2.19, "PBEsol": 2.82}, "in_r²SCAN+rVV10": {"each_atom's_nearest_in_the_slab_ang": ["Ir 2.61, Ir 2.61, Ir 2.61"], "heights_over_the_clean_slab's_highest_atom_but_H_ang": [2.06], "largest_move_of_a_slab_atom_but_H_ang": 0.07, "bader_charge_e": 1.41, "atoms'_Hirshfeld_moments_muB": [0.0], "moment_of_the_cell_muB": 0.0, "work_function_eV": 4.38}}, "free_atom's_unpaired_electrons": {"r²SCAN+rVV10": 0.0, "RPBE": 0.0, "PBEsol": 0.0}, "bulk_metal_cohesive_energy_eV": {"r²SCAN+rVV10": 1.82, "RPBE": 1.33, "PBEsol": 1.72}, "clean_slab_in_r²SCAN+rVV10": {"work_function_eV": 5.57}, "other_runs": "Those of the lone adatom, the clean slab and the other references are in this pair's record of two atoms, and each smaller cluster's in its own.", "run_times": ["search for a cluster's structures on the learned potential PET-MAD-S v1.6.0 (70 atoms): 532 s on 8 vCPUs (AMD EPYC).", "search for a cluster's structures on the learned potential PET-OMat-S v1.0.0 (70 atoms): 259 s on 8 vCPUs (Intel Xeon).", "r²SCAN+rVV10 points of a first look at a cluster (first steps chosen on PET-MAD-S v1.6.0, corrected to them), in the DFT code, 6 runs (70 atoms): 17 to 19 s each on one H100.", "r²SCAN+rVV10 points of a first look at a cluster (first steps chosen on PET-OMat-S v1.0.0, corrected to them), in the DFT code, 8 runs (70 atoms): 16 to 17 s each on one H100.", "r²SCAN+rVV10 points that relax a cluster (first steps chosen on PET-OMat-S v1.0.0, corrected to them), in the DFT code (70 atoms): 19 s on one H100.", "r²SCAN+rVV10 points that relax a cluster, with the search for lower states (first steps chosen on PET-MAD-S v1.6.0, corrected to them), in the DFT code, 2 runs (70 atoms): 54 to 65 s each on one H100.", "r²SCAN+rVV10 points that relax a cluster, with the search for lower states (first steps chosen on PET-OMat-S v1.0.0, corrected to them), in the DFT code (70 atoms): 50 s on one H100.", "RPBE points that relax a cluster, with the search for lower states (first steps chosen on PET-MAD-S v1.6.0, corrected to them), in the DFT code (70 atoms): 28 s on one H100.", "PBEsol points that relax a cluster, with the search for lower states (first steps chosen on PET-MAD-S v1.6.0, corrected to them), in the DFT code (70 atoms): 26 s on one H100.", "r²SCAN+rVV10 single points of a cluster lifted off its slab, with the search for lower states, in the DFT code, 2 runs (6 atoms): 14 to 17 s each on one H100.", "RPBE points that relax a cluster, with the search for lower states (first steps chosen on PET-OMat-S v1.0.0, corrected to them), in the DFT code (70 atoms): 27 s on one H100.", "PBEsol points that relax a cluster, with the search for lower states (first steps chosen on PET-OMat-S v1.0.0, corrected to them), in the DFT code (70 atoms): 25 s on one H100."]}